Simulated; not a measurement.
{"formula": "Sr5Ni2", "space_group": "C2/c", "property": "Bader charges", "method": {"name": "r²SCAN, with Bader's analysis of the density", "program": "our DFT code", "known_error": "In our tests on over 100 crystals, our DFT code's and VASP's mean charges of an element differed by 0.01 e in the median, and by about 0.3 e at most, in perchlorates, where our DFT code's match a calculation with all the electrons."}, "notes": ["Sites are numbered by element in the order of the structure's list, and are given only where an element's atoms differ by 0.05 e or more.", "A Bader charge is not an oxidation state: in a salt it's usually smaller, and in an alloy it also counts how the atoms share the space.", "Our own script averages the atoms' charges, and gives any maximum of the density on a bond between two like atoms of a non-metal or metalloid to those atoms.", "Electrons between the atoms, as in an electride, count as an atom's unless the density has a maximum there."], "structure": {"cell": {"a": 17.774, "b": 7.12, "c": 7.967, "beta": 96.6}, "sites": [["Sr", "4e", 0, 0.0619, 0.25], ["Sr", "8f", 0.0934, 0.4102, 0.9108], ["Sr", "8f", 0.2118, 0.0762, 0.3232], ["Ni", "8f", 0.1137, 0.2129, 0.5861]], "relaxed_in": "r²SCAN", "starting_structure": "a guess, made by putting other elements into a known structure and scaling its cell"}, "values": {"mean_charges_e": {"Sr": 0.96, "Ni": -2.39}, "charges_of_unlike_sites_e": {"Sr1": 1.07, "Sr2": 0.94, "Sr3": 0.92}, "mean_basin_volumes_Å3": {"Sr": 29.2, "Ni": 52.1}}, "ground_state": {"method": "r²SCAN", "program": "our DFT code", "energy_above_hull_meV_per_atom": 115, "magnetic_order": "none"}, "run_times": {"this_property": ["Our DFT code, r²SCAN single point with Bader charges (14 atoms, 192 k-points): 31 s on 16 vCPUs (AMD EPYC)."]}}